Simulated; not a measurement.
{"formula": "SrGaPO", "space_group": "P6_3mc", "property": "Raman spectrum", "method": {"name": "harmonic modes at Γ, from force constants, Born charges and Raman tensors by perturbation theory in r²SCAN, with Placzek's formula for a powder's areas at 532 nm and 300 K, off resonance", "program": "The DFT code, with our own scripts for the modes, their symmetries and their areas", "known_error": "In our tests on 40 insulators, half of 110 measured Raman lines were met within 1.4%, and nine in ten within 7%; the line of largest area was the one that is measured strongest in 8 of 10 crystals (whose spectra we took from memory), and no efficiency was set against a measured one."}, "notes": ["Strongest means of largest area. Widths aren't calculated, and a narrow line may stand taller.", "Only a few kinds of bond are examined in naming a mode's motion, so it may also stretch others.", "Polar modes are given at their transverse frequencies, with only the Raman area that is scattered within about 15 cm⁻¹ of those. Their longitudinal and oblique waves scatter at other frequencies, and are left out of the lines, the total and the shares.", "Stability away from Γ wasn't calculated.", "The remaining notes are on the crystal's structure and ground state.", "The gap in r²SCAN is typically 20 to 30% too narrow, by our tests."], "caution": "Some of these results are doubtful; see the notes after them.", "values": {"lines_allowed_by_symmetry": 10, "strongest_line_cm-1": 286, "strongest_line_percent_of_area": 41, "strongest_line_efficiency_1e-9_per_cm_per_sr": 260, "total_efficiency_1e-9_per_cm_per_sr": 630, "lines": [{"frequency_cm-1": 65, "symmetry": "E2", "area_percent_of_strongest": "<1", "kinetic_energy_and_motion": "Sr 49%, Ga 33%"}, {"frequency_cm-1": 92, "symmetry": "E2", "area_percent_of_strongest": 43, "kinetic_energy_and_motion": "Sr 42%, Ga 39%, P 17%"}, {"frequency_cm-1": 110, "symmetry": "E1", "area_percent_of_strongest": 15, "kinetic_energy_and_motion": "Sr 47%, Ga 37%"}, {"frequency_cm-1": 160, "symmetry": "A1", "area_percent_of_strongest": 11, "kinetic_energy_and_motion": "Sr 56%, Ga 21%, P 18%"}, {"frequency_cm-1": 286, "symmetry": "A1", "area_percent_of_strongest": 100, "kinetic_energy_and_motion": "P 66%, Ga 32%"}, {"frequency_cm-1": 306, "symmetry": "E1", "area_percent_of_strongest": 22, "kinetic_energy_and_motion": "P 68%, Ga 28%; stretches Ga–P"}, {"frequency_cm-1": 307, "symmetry": "E2", "area_percent_of_strongest": 35, "kinetic_energy_and_motion": "P 72%, Ga 27%; stretches Ga–P"}, {"frequency_cm-1": 342, "symmetry": "E1", "area_percent_of_strongest": 12, "kinetic_energy_and_motion": "O 87%; turns GaO groups"}, {"frequency_cm-1": 344, "symmetry": "E2", "area_percent_of_strongest": "<1", "kinetic_energy_and_motion": "O 90%; turns GaO groups"}, {"frequency_cm-1": 582, "symmetry": "A1", "area_percent_of_strongest": 4, "kinetic_energy_and_motion": "O 86%; stretches Ga–O"}], "optical_modes_by_where_symmetry_allows_them": {"Raman": "4E2", "Raman and infrared": "3A1 + 3E1", "neither Raman nor infrared": "4B1"}, "mean_electronic_permittivity": 6.24}, "structure": {"cell": {"a": 3.932, "c": 11.705}, "sites": [["Sr", "2b", "1/3", "2/3", 0], ["Ga", "2a", 0, 0, 0.2289], ["P", "2b", "1/3", "2/3", 0.2979], ["O", "2a", 0, 0, 0.0703]], "relaxed_in": "r²SCAN", "starting_structure": "a guess, made by putting other elements into another crystal's structure, and relaxing or resizing it with learned potentials"}, "ground_state": {"method": "r²SCAN", "program": "dft", "energy_above_hull_meV_per_atom": 0, "magnetic_order": "none"}, "notes_on_the_results": {"notes": ["In the vibration at 286 cm⁻¹, with the largest move of an atom taken as 0.1 Å, the first-order changes of length include +0.02 Å for Ga–O (1.86 Å long), −0.05 Å for Ga–P (2.41 Å long) and −0.09 to +0.07 Å for Sr–P (3.28 to 3.49 Å long, and changing most at 3.49).", "With a least direct gap of only 2.41 eV in r²SCAN, the Raman strengths are rough, and in our test a gap of 1.2 eV gave ZnO the wrong strongest line. They grow fast as a gap narrows, so any error in the gap shows in them, and a laser of 2.33 eV that is near the real gap, or above it, gives other strengths, by resonance."]}, "run_times": {"this_property": ["r²SCAN DFPT Γ-point phonons, permittivity and Born charges with their ground state (8 atoms, 147 k-points, 484-point k-mesh for the density and further k-points of its own for the field's response): 57 s on 16 vCPUs (AMD EPYC).", "r²SCAN DFPT Raman tensors and χ⁽²⁾ with their ground state (8 atoms, 72 k-points, 1,536-point k-mesh for the density and further k-points of its own for the field's response): 3.4 min on 16 vCPUs (AMD EPYC).", "Together these used 69 vCPU-minutes."]}}